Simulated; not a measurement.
{"series": "Substitutional V at the ⟨100⟩ edge dislocation in bcc elements", "what_changes": "the host", "about": "These values are gathered from the members' own records, and the series may have further members that aren't given here. A pair of members is compared in the methods that have both. The methods disagree on it if two put it in opposite orders, each by more than any stated margin, and it's otherwise too close to tell if one is within that margin. Signs are counted likewise. A percentage is null where the mean size is within the margin. Agreement between methods doesn't show that they're right.", "quantities": [{"quantity": "the binding energy at the best place found, in eV (positive for attraction)", "methods_and_checks": ["Plane-wave PAW DFT, on periodic arrays of dislocations 1 to 4 nm apart. PBEsol relaxed the structures, or RPBE those of Fe, Co and Ni, and the other methods are single points. This kind of calculation narrowly missed its check against measurements. r²SCAN gave 9 of 13 bindings within a factor of 1.5 (median error 18%), while H in Al, N in Fe, O in Ta and Ag in Al were 36 to 70% too weak. Differences between like cases had 13 of 16 signs right, but a median error of 53%, where 50% was allowed. That covers only the hosts Al, Fe, Ni, Cu, Ag, Ta and W."], "members": [{"member": "Mo", "PBEsol": 0.46, "r²SCAN": 0.45, "RPBE": 0.39}, {"member": "Ta", "PBEsol": 1.01, "r²SCAN": 0.95, "RPBE": 0.92}, {"member": "W", "PBEsol": 0.65, "r²SCAN": 0.62, "RPBE": 0.55}], "agreement": {"margin": 0.03, "all methods": {"on_each_member's_sign": {"agree": 3, "disagree": 0}, "on_each_pair's_order": {"agree": 3, "disagree": 0}}, "r²SCAN against PBEsol": {"on_each_member's_sign": {"agree": 3, "disagree": 0}, "on_each_pair's_order": {"agree": 3, "disagree": 0}, "mean_difference": -0.0333, "mean_absolute_difference_as_percent_of_the_mean_size": 4.7, "mean_absolute_difference_in_changes_between_members_as_percent_of_their_mean_size": 9.1}, "RPBE against PBEsol": {"on_each_member's_sign": {"agree": 3, "disagree": 0}, "on_each_pair's_order": {"agree": 3, "disagree": 0}, "mean_difference": -0.0867, "mean_absolute_difference_as_percent_of_the_mean_size": 12.3, "mean_absolute_difference_in_changes_between_members_as_percent_of_their_mean_size": 5.5}}}]}